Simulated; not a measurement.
{"formula": "Gd6C2O3N", "space_group": "C2/m", "property": "relaxed structure and formation energy", "method": {"name": "r²SCAN", "program": "dft", "known_error": "On compounds other than oxides and halides in our tests, it missed measured formation enthalpies by 0.06 eV per atom and volumes by 1.6% on average. Its competing phases and elements may have used any of our builds. Put on one zero, their energies agreed within 0.13 meV per atom in nine of ten, but about one magnetic run in fifty ended in another state."}, "notes": ["A learned potential took the relaxation's first steps, and DFT finished it. No distortion of lower symmetry was looked for, except any that an order of spins or orbitals brings, so the crystal may be unstable against one.", "The hull is built from a list of measured and predicted phases of these elements, in the same method. Most of those were relaxed by a learned potential and then loosely by DFT, which in a few left the potential's cell as it was.", "The states at the Fermi level are averaged over about 0.1 eV.", "A label such as Gd1 counts that element's sites, in the structure's order.", "Our list of phases has no other structure of this formula, so none was compared.", "r²SCAN can choose the wrong magnetic order in a metal."], "values": {"formation_energy_eV_per_atom": -2.061, "energy_above_hull_meV_per_atom": 0, "cohesive_energy_eV_per_atom": 6.45, "band_gap_eV": 0.0, "states_at_fermi_level_per_eV_per_atom": 0.11, "unenhanced_sommerfeld_coefficient_mJ_per_K2_per_mol_of_atoms": 0.27, "density_g_per_cm3": 9.12, "volume_Å3_per_atom": 15.62, "magnetic_order": "antiferromagnetic", "kind_of_order_is_decided_in_this_method": true, "net_moment_μB_per_formula_unit": 0.0, "dimensions_of_bonding": 3, "is_polar": false, "nearest_neighbours_Å": {"Gd–C": 2.47, "Gd–N": 2.47, "Gd–O": 2.52}, "neighbours": {"Gd1": "1 N at 2.47 Å, 2 C at 2.47 Å and 3 O at 2.53 Å [GdNC₂O₃ octahedron]", "Gd2": "1 N at 2.47 Å, 2 C at 2.48 Å and 3 O at 2.52 Å [GdNC₂O₃ octahedron]", "C": "6 Gd (2 at 2.47 and 4 at 2.48 Å)", "O1": "6 Gd (4 at 2.52 and 2 at 2.53 Å)", "O2": "6 Gd (4 at 2.52 and 2 at 2.53 Å)", "N": "6 Gd at 2.47 Å"}, "shortest_distances_of_other_pairs_Å": {"Gd–Gd": 3.46}, "lowest_mixture_of_other_formulas": [{"formula": "Gd8C3O4N", "space_group": "R-3m", "share_of_atoms": 0.727, "formation_energy_eV_per_atom": -1.998, "structure_is_by_analogy": true}, {"formula": "Gd3CO2", "space_group": "Immm", "share_of_atoms": 0.182, "formation_energy_eV_per_atom": -2.277, "structure_is_by_analogy": true}, {"formula": "Gd6ON5", "space_group": "C2/m", "share_of_atoms": 0.091, "formation_energy_eV_per_atom": -2.046, "structure_is_by_analogy": true}], "energy_above_that_mixture_meV_per_atom": -8}, "structure": {"cell": {"a": 6.132, "b": 10.621, "c": 6.107, "beta": 109.53}, "sites": [["Gd", "4i", 0.2479, 0, 0.242], ["Gd", "8j", 0.2474, 0.3336, 0.2431], ["C", "4g", 0, 0.1666, 0], ["O", "2c", 0, 0, 0.5], ["O", "4h", 0, 0.3323, 0.5], ["N", "2b", 0, 0.5, 0]], "relaxed_in": "r²SCAN", "before_relaxation": {"source": "a guess, made by putting other elements into another crystal's structure, and relaxing or resizing it with learned potentials", "space_group": "C2/m", "cell": {"a": 6.135, "b": 10.624, "c": 6.126, "beta": 109.51}, "sites": [["Gd", "4i", 0.2479, 0, 0.2419], ["Gd", "8j", 0.2475, 0.3338, 0.2428], ["C", "4g", 0, 0.166, 0], ["O", "2c", 0, 0, 0.5], ["O", "4h", 0, 0.33, 0.5], ["N", "2b", 0, 0.5, 0]]}}, "notes_on_the_results": {"notes": ["Through its 2 C, 3 O and 1 N, each Gd shares edges with 12 Gd, and corners with 6 Gd (Gd–N/C/O–Gd 179 to 180°).", "The formation energy is relative to ferromagnetic hcp Gd, graphite, O₂ molecules and N₂ molecules.", "The relaxed crystal is itself among the listed phases, one built by analogy with a form of Y₆C₂O₃N."]}, "run_times": {"relaxation_and_ground_state": ["The learned potential PET-OMat, first guess at the structure, which DFT may not use (12 atoms): 6 s on 4 vCPUs (AMD EPYC).", "r²SCAN single point (12 atoms, 60 k-points, spin-polarised): 24 s on 4 vCPUs (Intel Xeon).", "r²SCAN single point, 32 runs (spin-polarised): from 13 s to 91 s (both of those: 12 atoms, 294 k-points, light settings) on 16 vCPUs (Intel Xeon), summing to 20 min.", "r²SCAN relaxation, 3 runs (spin-polarised): from 43 s (12 atoms, 6×6×6 k-mesh, 5 steps) to 97 s (24 atoms, 256 k-points, 4 steps) on 16 vCPUs (Intel Xeon), summing to 3.9 min.", "r²SCAN single point with band energies (24 atoms, 256 k-points, bands at 192 k-points, spin-polarised): 3.4 min on 16 vCPUs (Intel Xeon).", "Together these used 7.2 vCPU-hours."]}}